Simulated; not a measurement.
{"material": "Pnma CoB(001) on R-3c Al₂O₃(01-12)", "family": "metals on semiconductors and insulators", "design": {"substrate": "Al2O3", "film": "CoB", "fit": 1}, "method": "One abrupt interface between two stoichiometric slabs in vacuum, at 0 K, with the film strained to the substrate. Indices are on the axes of each space group's standard setting. Each crystal was relaxed beforehand in r²SCAN+rVV10 in VASP. The learned potential PET-MAD ranked its faces and endings, and with D3 chose the arrangement, and but for magnetic metals and some other magnets set the film's thinning and inner displacements and each slab's far face, which DFT holds as they are. r²SCAN+rVV10 in our DFT code (PAW, 480 eV, dipole correction) relaxed up to 6 Å on each side of the interface, and the same atoms of each slab alone, for up to three pairs of endings. The values are those of the pair with the highest work of separation less the cost of its two cuts, which is the potential's less what the bare slabs gain in DFT. Band edges are those of the unstrained bulk crystals in HSE06, plus any spin–orbit shift from r²SCAN in VASP, lined up by the atoms' potentials in each slab's middle, and followed to the interface along any field there.", "check_against_measurements": {"summary": "The barriers were compared with published measurements on 249 pairs, whatever face was measured and with a pair's two barriers related by its measured gap, and were 0.45 eV off for electrons and 0.53 for holes (root mean square), with the largest misses on wide gaps. Their differences between two substrates under one metal beat predicting none, though for electrons only narrowly without the gaps of over 5 eV, but those between two metals on one substrate didn't: they were 0.44 eV off against 0.38, though 70% of those measured at 0.2 eV or more had the right sign. The works were compared with those of 62 pairs, mostly from liquid drops on ceramics or glass and then raised by 28% (the median by which the solid metals' calculated surface energies exceed their liquids' measured surface tensions), and were 0.76 J/m² too high on average, most of all on nitrides, SiC and diamond, and their differences were worse than predicting none (1.04 against 0.54 J/m²). The dipole is unchecked. Where two metals' barriers were calculated to differ by 0.65 eV or more, the measured difference was typically a third of that, so a ranking of metals is the calculation's, and may not hold in real contacts. The 25 electron barriers that were calculated at 0.6 eV or less, with 1.5 eV or more for holes, were 0.5 eV too low on average. About a fifth of the library was added after this comparison: most of its magnets, ordered alloys and semimetals, every crystal of over 24 atoms, and those with Pr, Nd or a noble gas. Eleven electron barriers with those metals, seven of them Cr's, were then 0.77 eV off, or 0.43 without Cr on BN, which was 2.2 eV too low. Three more were stopped unfinished.", "properties": {"electron barrier": {"bar": "missed, with an error in a change of substrate of 0.63 eV, against a bar of 0.40 and 1.31 for predicting no change", "least_change_taken_as_resolved": "0.65 eV"}, "hole barrier": {"bar": "missed, with an error in a change of substrate of 0.80 eV, against a bar of 0.40 and 1.71 for predicting no change", "least_change_taken_as_resolved": "0.8 eV"}}, "failed": {"a barrier's change between two metals on one substrate": "an error of 0.44 eV, against a bar of 0.40 and 0.38 for predicting no change", "work of separation": "an error in a change of 1.04 J/m², against a bar of 0.45 and 0.54 for predicting no change"}}, "known_limit": "Against measurements of liquid metals on crystals with a gap, this method's works of separation did worse than predicting no change. They are those of ideal, clean faces, and can be many times the measured ones, above all on diamond, SiC and nitrides. Our DFT code often warns that a k-mesh, which is shifted off Γ, lacks the crystal's symmetry. For 107 bulk crystals with that warning, the HSE06 gaps were within 0.1 eV of VASP's. Its effect on the slabs is untested.", "warnings": ["Nothing tests how far the two crystals would react in time, or whether this interface could be grown. Other faces, endings or oxygen contents can give very different values."], "substrate": {"formula": "Al2O3", "space_group": "R-3c", "lattice_lengths_A": [4.749, 4.749, 12.952], "face": "(01-12)", "cells_in_the_ending": 1, "outer_planes_before_relaxing": "O₂, Al₂ at 0.4 Å, O₂ at 1.1 Å, Al₂ at 1.8 Å", "on_the_relaxed_bare_face": "each element's outermost atom lies at a depth of 0.0 Å for O and 0.4 Å for Al", "hse06_gap_eV": 8.2, "r2scan_rvv10_gap_without_spin_orbit_coupling_eV": 7.18, "spin_orbit_coupling_included": false, "bare_ionisation_energy_eV": 8.26, "bare_electron_affinity_eV": 0.06}, "film": {"formula": "CoB", "space_group": "Pnma", "lattice_lengths_A": [5.106, 3.041, 3.88], "face": "(001)", "cells_in_the_ending": 1, "outer_planes_before_relaxing": "CoB, CoB at 1.0 Å, CoB at 1.9 Å, CoB at 2.9 Å", "on_the_relaxed_bare_face": "each element's outermost atom lies at a depth of 0.0 Å for Co and 0.1 Å for B", "note": "The lattice lengths are the unstrained crystal's, and the bare levels the strained film's.", "bare_work_function_eV": 4.95}, "fit": "3 cells of CoB(001) on 2 of Al₂O₃(01-12), with [100] along [01-1-1], in 48.6 Å² and 172 atoms; the film is strained by +4.1% and +0.2% in the plane and −1.2% along its normal", "values": {"electron_barrier_eV": 3.9, "hole_barrier_eV": 4.3, "work_of_separation_J_per_m2": 1.58, "shortest_distance_across_A": 1.44, "interface_dipole_eV": 0.98}, "standard_errors": {}, "definitions": {"electron_barrier_eV": "The substrate's conduction edge less the Fermi level.", "hole_barrier_eV": "The Fermi level less the substrate's valence edge.", "work_of_separation_J_per_m2": "The energy to part the interface into two relaxed slabs, with the film still strained.", "shortest_distance_across_A": "The shortest distance between an atom of the substrate and one of the film.", "interface_dipole_eV": "How far joining raises the film's levels against the substrate's, from where a common vacuum level puts them."}, "search": ["the learned potential PET-MAD, with D3's dispersion, relaxed 32 placings of 2 pairs of endings, and has a work of separation of 1.63 J/m² for this one", "Al₂O₃ ends, before relaxing and in one cell of its face, in O₂, Al₂ at 0.4 Å, O₂ at 1.1 Å, Al₂ at 1.8 Å", "CoB ends, before relaxing and in one cell of its face, in CoB, CoB at 1.0 Å, CoB at 1.9 Å, CoB at 2.9 Å"], "other_endings": ["in the same DFT with CoB ending in another arrangement of the same planes, which ranks 0.20 J/m² behind: electron barrier 4.07 eV, hole barrier 4.13 eV, dipole +1.01 eV and work of separation 1.36 J/m², with a bare work function of 5.15 eV for CoB and B–O nearest across (its joined cell's furthest atom, of B, moved 0.38 Å)"], "bonding": "shortest distance across 1.44 Å (B–O, the film's atom first); contacts within 1.17 times their covalent radii and 0.7 Å of both atoms' shortest: B–O 2.1 per nm² at 1.44 Å, Co–O 4.1 per nm² at 1.98–2.00 Å, B–Al 2.1 per nm² at 2.36 Å, Co–Al 6.2 per nm² at 2.56–2.65 Å", "structure": {"cell_A": [[0.0, 5.115, 0.0], [-9.498, 0.0, 0.0], [0.0, 0.0, 43.2]], "symbols": "O O Al Al O O Al Al O O O O Al Al O O Al Al O O O O Al Al O O Al Al O O O O Al Al O O Al Al O O O O Al Al O O Al Al O O O O Al Al O O Al Al O O O O Al Al O O Al Al O O O O Al Al O O Al Al O O O O Al Al O O Al Al O O O O Al Al O O Al Al O O B Co Co B B Co Co B B Co Co B B Co Co B B Co Co B B Co Co B B Co Co B B Co Co B B Co Co B B Co Co B B Co Co B B Co Co B B Co Co B B Co Co B B Co Co B B Co Co B B Co Co B B Co Co B", "substrate_atoms": 100, "positions_from_the_learned_potential_A": [[-1.61, 1.02, 7.6], [-0.77, 3.57, 7.6], [-0.13, 0.12, 8.01], [-2.24, 2.68, 8.01], [-3.3, 4.15, 8.52], [-3.82, 1.6, 8.52], [-2.39, 0.47, 9.29], [-4.73, 3.03, 9.29], [-0.73, 4.85, 9.74], [-1.64, 2.29, 9.74], [-4.01, 3.12, 11.02], [-3.11, 0.56, 11.02], [-2.37, 2.35, 11.4], [-0.0, 4.91, 11.4], [-0.92, 1.23, 12.11], [-1.45, 3.79, 12.11], [-4.75, 2.68, 12.82], [-2.37, 0.12, 12.82], [-3.1, 1.91, 13.17], [-4.02, 4.47, 13.17], [-1.65, 0.21, 14.52], [-0.73, 2.76, 14.52], [-0.0, 4.55, 14.88], [-2.37, 2.0, 14.88], [-3.29, 3.44, 15.58], [-3.83, 0.88, 15.58], [-2.37, 4.88, 16.29], [-4.75, 2.32, 16.29], [-0.73, 4.11, 16.65], [-1.65, 1.56, 16.65], [-4.02, 2.41, 17.99], [-3.1, 4.97, 17.99], [-2.37, 1.64, 18.35], [-0.0, 4.2, 18.35], [-0.92, 0.53, 19.07], [-1.46, 3.08, 19.06], [-4.74, 1.97, 19.75], [-2.37, 4.53, 19.78], [-3.1, 1.2, 20.14], [-4.0, 3.76, 20.15], [-1.66, 4.62, 21.52], [-0.75, 2.03, 21.47], [-0.01, 3.85, 21.82], [-2.4, 1.29, 21.83], [-3.3, 2.7, 22.67], [-3.78, 0.16, 22.65], [-2.33, 4.16, 23.31], [-4.83, 1.6, 23.29], [-0.7, 3.36, 23.56], [-1.53, 0.83, 23.7], [-6.36, 1.02, 7.6], [-5.51, 3.57, 7.6], [-4.88, 0.12, 8.01], [-6.99, 2.68, 8.01], [-8.05, 4.15, 8.52], [-8.57, 1.6, 8.52], [-7.14, 0.47, 9.29], [-9.48, 3.03, 9.29], [-5.48, 4.85, 9.74], [-6.39, 2.29, 9.74], [-8.76, 3.12, 11.02], [-7.86, 0.56, 11.02], [-7.12, 2.35, 11.4], [-4.75, 4.91, 11.4], [-5.67, 1.23, 12.11], [-6.2, 3.79, 12.11], [-9.5, 2.68, 12.82], [-7.12, 0.12, 12.82], [-7.85, 1.91, 13.17], [-8.77, 4.47, 13.17], [-6.4, 0.21, 14.52], [-5.48, 2.76, 14.52], [-4.75, 4.55, 14.88], [-7.12, 2.0, 14.88], [-8.04, 3.44, 15.58], [-8.58, 0.88, 15.58], [-7.12, 4.88, 16.29], [-9.5, 2.32, 16.29], [-5.48, 4.11, 16.65], [-6.4, 1.56, 16.65], [-8.77, 2.41, 17.99], [-7.85, 4.97, 17.99], [-7.12, 1.64, 18.35], [-4.75, 4.2, 18.35], [-5.66, 0.53, 19.03], [-6.2, 3.08, 19.04], [-0.0, 1.97, 19.77], [-7.13, 4.52, 19.74], [-7.85, 1.21, 20.12], [-8.79, 3.77, 20.12], [-6.39, 4.58, 21.39], [-5.42, 2.04, 21.43], [-4.77, 3.84, 21.85], [-7.07, 1.3, 21.79], [-8.04, 2.73, 22.48], [-8.59, 0.16, 22.57], [-7.12, 4.23, 23.18], [-9.4, 1.67, 23.28], [-5.6, 3.32, 23.5], [-6.39, 0.76, 23.44], [-0.01, 1.5, 35.57], [-1.6, 0.13, 35.6], [-1.59, 2.51, 34.85], [-0.01, 3.98, 34.86], [-1.59, 4.31, 33.87], [-0.01, 0.67, 33.78], [-0.01, 3.26, 32.89], [-1.59, 1.8, 32.89], [-0.01, 1.46, 31.93], [-1.59, 5.09, 31.93], [-1.59, 2.53, 31.0], [-0.01, 4.02, 30.99], [-1.59, 4.35, 30.03], [-0.01, 0.72, 30.02], [-0.03, 3.27, 29.07], [-1.58, 1.8, 29.05], [-0.01, 1.45, 28.1], [-1.58, 5.1, 28.11], [-1.57, 2.52, 27.11], [-0.01, 4.03, 27.14], [-1.59, 4.37, 26.14], [-9.42, 0.72, 26.16], [-9.25, 3.3, 25.29], [-1.61, 0.92, 25.12], [-3.17, 1.5, 35.57], [-4.76, 0.13, 35.6], [-4.76, 2.51, 34.85], [-3.18, 3.98, 34.86], [-4.76, 4.31, 33.87], [-3.18, 0.67, 33.78], [-3.18, 3.26, 32.89], [-4.76, 1.8, 32.89], [-3.17, 1.46, 31.93], [-4.76, 5.09, 31.93], [-4.76, 2.53, 31.0], [-3.18, 4.02, 30.99], [-4.76, 4.35, 30.03], [-3.18, 0.72, 30.02], [-3.14, 3.26, 29.08], [-4.75, 1.78, 29.12], [-3.15, 1.46, 28.11], [-4.76, 5.1, 28.16], [-4.79, 2.55, 27.32], [-3.16, 4.01, 27.2], [-4.76, 4.39, 26.25], [-3.21, 0.68, 26.21], [-3.35, 3.2, 25.45], [-4.75, 1.72, 25.59], [-6.34, 1.5, 35.57], [-7.93, 0.13, 35.6], [-7.92, 2.51, 34.85], [-6.34, 3.98, 34.86], [-7.93, 4.31, 33.87], [-6.34, 0.67, 33.78], [-6.34, 3.26, 32.89], [-7.92, 1.8, 32.89], [-6.34, 1.46, 31.93], [-7.93, 5.09, 31.93], [-7.92, 2.53, 31.0], [-6.34, 4.02, 30.99], [-7.92, 4.35, 30.03], [-6.34, 0.72, 30.02], [-6.36, 3.27, 29.11], [-7.93, 1.8, 29.09], [-6.36, 1.44, 28.15], [-7.93, 5.1, 28.16], [-7.91, 2.61, 27.22], [-6.34, 4.05, 27.18], [-7.87, 4.42, 26.17], [-6.38, 0.75, 26.24], [-6.27, 3.15, 25.39], [-7.92, 1.83, 25.41]], "relaxed_positions_A": [[-1.61, 1.02, 7.6], [-0.77, 3.57, 7.6], [-0.13, 0.12, 8.01], [-2.24, 2.68, 8.01], [-3.3, 4.15, 8.52], [-3.82, 1.6, 8.52], [-2.39, 0.47, 9.29], [-4.73, 3.03, 9.29], [-0.73, 4.85, 9.74], [-1.64, 2.29, 9.74], [-4.01, 3.12, 11.02], [-3.11, 0.56, 11.02], [-2.37, 2.35, 11.4], [-0.0, 4.91, 11.4], [-0.92, 1.23, 12.11], [-1.45, 3.79, 12.11], [-4.75, 2.68, 12.82], [-2.37, 0.12, 12.82], [-3.1, 1.91, 13.17], [-4.02, 4.47, 13.17], [-1.65, 0.21, 14.52], [-0.73, 2.76, 14.52], [0.0, 4.55, 14.88], [-2.37, 2.0, 14.88], [-3.29, 3.44, 15.58], [-3.83, 0.88, 15.58], [-2.37, 4.88, 16.29], [-4.75, 2.32, 16.29], [-0.73, 4.11, 16.65], [-1.65, 1.56, 16.65], [-4.02, 2.41, 17.99], [-3.1, 4.97, 17.99], [-2.37, 1.64, 18.35], [0.0, 4.2, 18.35], [-0.93, 0.53, 19.06], [-1.46, 3.09, 19.06], [-4.75, 1.97, 19.75], [-2.37, 4.53, 19.78], [-3.11, 1.2, 20.14], [-4.0, 3.76, 20.15], [-1.67, 4.63, 21.52], [-0.76, 2.04, 21.47], [-0.02, 3.85, 21.83], [-2.41, 1.29, 21.84], [-3.31, 2.7, 22.69], [-3.79, 0.16, 22.65], [-2.34, 4.17, 23.32], [-4.85, 1.61, 23.28], [-0.7, 3.36, 23.56], [-1.53, 0.83, 23.72], [-6.36, 1.02, 7.6], [-5.51, 3.57, 7.6], [-4.88, 0.12, 8.01], [-6.99, 2.68, 8.01], [-8.05, 4.15, 8.52], [-8.57, 1.6, 8.52], [-7.14, 0.47, 9.29], [-9.48, 3.03, 9.29], [-5.48, 4.85, 9.74], [-6.39, 2.29, 9.74], [-8.76, 3.12, 11.02], [-7.86, 0.56, 11.02], [-7.12, 2.35, 11.4], [-4.75, 4.91, 11.4], [-5.67, 1.23, 12.11], [-6.2, 3.79, 12.11], [-9.5, 2.68, 12.82], [-7.12, 0.12, 12.82], [-7.85, 1.91, 13.17], [-8.77, 4.47, 13.17], [-6.4, 0.21, 14.52], [-5.48, 2.76, 14.52], [-4.75, 4.55, 14.88], [-7.12, 2.0, 14.88], [-8.04, 3.44, 15.58], [-8.58, 0.88, 15.58], [-7.12, 4.88, 16.29], [-9.5, 2.32, 16.29], [-5.48, 4.11, 16.65], [-6.4, 1.56, 16.65], [-8.77, 2.41, 17.99], [-7.85, 4.97, 17.99], [-7.12, 1.64, 18.35], [-4.75, 4.2, 18.35], [-5.67, 0.53, 19.03], [-6.2, 3.08, 19.04], [-0.01, 1.97, 19.77], [-7.13, 4.52, 19.74], [-7.86, 1.21, 20.12], [-8.79, 3.76, 20.12], [-6.4, 4.58, 21.39], [-5.43, 2.04, 21.43], [-4.77, 3.84, 21.86], [-7.08, 1.29, 21.79], [-8.05, 2.74, 22.49], [-8.6, 0.16, 22.57], [-7.13, 4.23, 23.18], [-9.42, 1.67, 23.25], [-5.61, 3.32, 23.5], [-6.4, 0.76, 23.43], [0.03, 1.47, 35.6], [-1.56, 0.1, 35.63], [-1.55, 2.48, 34.89], [0.03, 3.95, 34.89], [-1.55, 4.28, 33.9], [0.03, 0.65, 33.81], [0.03, 3.24, 32.92], [-1.55, 1.77, 32.93], [0.03, 1.43, 31.96], [-1.55, 5.06, 31.97], [-1.55, 2.5, 31.03], [0.03, 3.99, 31.03], [-1.55, 4.32, 30.06], [0.03, 0.69, 30.06], [0.02, 3.24, 29.11], [-1.54, 1.77, 29.09], [0.03, 1.44, 28.13], [-1.54, 5.06, 28.13], [-1.54, 2.49, 27.15], [0.04, 4.01, 27.17], [-1.55, 4.32, 26.16], [-9.41, 0.71, 26.19], [-9.26, 3.3, 25.32], [-1.56, 0.94, 25.16], [-3.14, 1.47, 35.6], [-4.72, 0.1, 35.63], [-4.72, 2.48, 34.89], [-3.14, 3.95, 34.89], [-4.72, 4.28, 33.9], [-3.14, 0.65, 33.81], [-3.14, 3.24, 32.92], [-4.72, 1.77, 32.93], [-3.14, 1.43, 31.96], [-4.72, 5.06, 31.97], [-4.72, 2.5, 31.03], [-3.14, 3.99, 31.03], [-4.72, 4.32, 30.06], [-3.14, 0.69, 30.06], [-3.11, 3.24, 29.13], [-4.72, 1.75, 29.16], [-3.11, 1.43, 28.15], [-4.72, 5.07, 28.16], [-4.75, 2.53, 27.34], [-3.13, 4.0, 27.24], [-4.73, 4.42, 26.23], [-3.14, 0.66, 26.23], [-3.3, 3.2, 25.49], [-4.71, 1.63, 25.64], [-6.3, 1.47, 35.6], [-7.89, 0.1, 35.63], [-7.88, 2.48, 34.89], [-6.3, 3.95, 34.89], [-7.89, 4.28, 33.9], [-6.3, 0.65, 33.81], [-6.3, 3.24, 32.92], [-7.89, 1.77, 32.93], [-6.3, 1.43, 31.96], [-7.89, 5.06, 31.97], [-7.89, 2.5, 31.03], [-6.3, 3.99, 31.03], [-7.89, 4.32, 30.06], [-6.3, 0.69, 30.06], [-6.32, 3.25, 29.14], [-7.9, 1.76, 29.11], [-6.34, 1.43, 28.18], [-7.9, 5.06, 28.16], [-7.87, 2.59, 27.24], [-6.3, 4.04, 27.21], [-7.84, 4.39, 26.16], [-6.37, 0.75, 26.28], [-6.19, 3.13, 25.39], [-7.9, 1.82, 25.44]], "largest_force_eV_per_A": 0.054}, "run_times": ["structure search with the learned potential PET-MAD and D3 (172 atoms): 500 s on 16 vCPUs (AMD EPYC).", "r²SCAN+rVV10 potentials and edges of a bulk crystal in our DFT code (10 atoms): 8 s on 16 vCPUs (AMD EPYC).", "HSE06 band edges of a bulk crystal in our DFT code (10 atoms): 20 s on 16 vCPUs (Intel Xeon).", "r²SCAN+rVV10 relaxation of a slab in our DFT code, 5 runs (72 to 172 atoms): 41 to 434 s each on 16 vCPUs (AMD EPYC).", "r²SCAN+rVV10 single point of a slab in our DFT code, 5 runs (72 to 172 atoms): 45 to 414 s each on 16 vCPUs (AMD EPYC, Intel Xeon)."]}